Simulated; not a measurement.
{"material": "R-3m YOF(0001) on Fdd2 Au₂O₃(100)", "family": "junctions of semiconductors and insulators", "design": {"substrate": "Au2O3", "film": "YOF", "fit": 1}, "method": "One abrupt interface between two stoichiometric slabs in vacuum, at 0 K, with the film strained to the substrate. Indices are on the axes of each space group's standard setting. Each crystal was relaxed beforehand in r²SCAN+rVV10 in VASP. The learned potential PET-MAD ranked its faces and endings, and with D3 chose the arrangement, and but for magnetic metals and some other magnets set the film's thinning and inner displacements and each slab's far face, which DFT holds as they are. r²SCAN+rVV10 in our DFT code (PAW, 480 eV, dipole correction) relaxed up to 6 Å on each side of the interface, and the same atoms of each slab alone, for up to three pairs of endings. The values are those of the pair with the highest work of separation less the cost of its two cuts, which is the potential's less what the bare slabs gain in DFT. Band edges are those of the unstrained bulk crystals in HSE06, plus any spin–orbit shift from r²SCAN in VASP, lined up by the atoms' potentials in each slab's middle, and followed to the interface along any field there.", "check_against_measurements": {"summary": "The valence offsets were compared with published measurements on 103 pairs, whatever face was measured, and the conduction offsets on 40, many of them derived from measured gaps. They were 0.91 and 0.93 eV off (root mean square). Half of the valence offsets were within 0.38 eV, but 19 missed by over 1 eV, and the worst by 3.9 eV. Sorted afterwards, those with a face that is said to be made neutral by a partly filled plane, or with a warning of a field, did no better than predicting no change, and those with a gap of over 6 eV were about 1.2 eV off. The work and the dipole are unchecked. About a fifth of the library was added after this comparison: most of its magnets, ordered alloys and semimetals, every crystal of over 24 atoms, and those with Pr, Nd or a noble gas.", "properties": {"valence offset": {"bar": "missed, with a mean error in a change of 0.92 eV, against a bar of 0.35 and 1.76 for predicting no change", "least_change_taken_as_resolved": "0.95 eV"}, "conduction offset": {"bar": "missed, with a mean error in a change of 0.70 eV, against a bar of 0.35 and 1.42 for predicting no change", "least_change_taken_as_resolved": "0.95 eV"}}}, "known_limit": "Our DFT code often warns that a k-mesh, which is shifted off Γ, lacks the crystal's symmetry. For 107 bulk crystals with that warning, the HSE06 gaps were within 0.1 eV of VASP's. Its effect on the slabs is untested.", "warnings": ["Nothing tests how far the two crystals would react in time, or whether this interface could be grown. Other faces, endings or oxygen contents can give very different values."], "caution": "Some of these results are doubtful; see the notes after them.", "substrate": {"formula": "Au2O3", "space_group": "Fdd2", "lattice_lengths_A": [10.542, 12.862, 3.847], "face": "(100)", "cells_in_the_ending": 1, "outer_planes_before_relaxing": "Au, O₂ at 1.1 Å, O at 1.4 Å, Au₂ at 2.6 Å (the cut goes through a plane of Au₂, and leaves it partly filled, with Au)", "on_the_relaxed_bare_face": "each element's outermost atom lies at a depth of 0.0 Å for Au and 0.1 Å for O", "hse06_gap_eV": 2.5, "r2scan_rvv10_gap_without_spin_orbit_coupling_eV": 1.28, "spin_orbit_coupling_included": true, "bare_ionisation_energy_eV": 7.67, "bare_electron_affinity_eV": 5.17}, "film": {"formula": "YOF", "space_group": "R-3m", "lattice_lengths_A": [3.786, 3.786, 18.832], "face": "(0001)", "cells_in_the_ending": 1, "outer_planes_before_relaxing": "F, Y at 1.0 Å, O at 1.6 Å", "on_the_relaxed_bare_face": "each element's outermost atom lies at a depth of 0.0 Å for F, 1.1 Å for Y and 1.6 Å for O", "note": "The lattice lengths are the unstrained crystal's, and the bare levels the strained film's.", "hse06_gap_eV": 6.66, "r2scan_rvv10_gap_without_spin_orbit_coupling_eV": 5.47, "spin_orbit_coupling_included": true, "bare_ionisation_energy_eV": 7.55, "bare_electron_affinity_eV": 0.89}, "fit": "4 cells of YOF(0001) on 2 of Au₂O₃(100), with [1-210] along [001], in 49.5 Å² and 162 atoms; the film is strained by +1.6% and −1.9% in the plane and +0.3% along its normal", "values": {"valence_offset_eV": 0.1, "conduction_offset_eV": 4.26, "work_of_separation_J_per_m2": 0.38, "shortest_distance_across_A": 2.63, "interface_dipole_eV": -0.02, "alignment": "between types I and II, as the two valence edges are nearly level"}, "standard_errors": {}, "definitions": {"valence_offset_eV": "The film's valence edge less the substrate's.", "conduction_offset_eV": "The film's conduction edge less the substrate's.", "work_of_separation_J_per_m2": "The energy to part the interface into two relaxed slabs, with the film still strained.", "shortest_distance_across_A": "The shortest distance between an atom of the substrate and one of the film.", "interface_dipole_eV": "How far joining raises the film's levels against the substrate's, from where a common vacuum level puts them."}, "search": ["the learned potential PET-MAD, with D3's dispersion, relaxed 32 placings, and has a work of separation of 0.51 J/m² for this one", "Au₂O₃ ends, before relaxing and in one cell of its face, in Au, O₂ at 1.1 Å, O at 1.4 Å, Au₂ at 2.6 Å (the cut goes through a plane of Au₂, and leaves it partly filled, with Au)", "YOF ends, before relaxing and in one cell of its face, in F, Y at 1.0 Å, O at 1.6 Å"], "other_endings": [], "bonding": "shortest distance across 2.63 Å (F–Au, the film's atom first); contacts within 1.17 times their covalent radii and 0.7 Å of both atoms' shortest: none", "structure": {"cell_A": [[3.847, 0.0, 0.0], [0.0, 12.862, 0.0], [0.0, 0.0, 56.0]], "symbols": "Au O O O Au Au O O O Au Au O O O Au Au O O O Au Au O O O Au Au O O O Au Au O O O Au Au O O O Au Au O O O Au Au O O O Au Au O O O Au Au O O O Au Au O O O Au Au O O O Au Au O O O Au Au O O O Au Au O O O Au Au O O O Au F Y O O Y F F Y O O Y F F Y O O Y F F Y O O Y F F Y O O Y F F Y O O Y F F Y O O Y F F Y O O Y F F Y O O Y F F Y O O Y F F Y O O Y F F Y O O Y F", "substrate_atoms": 90, "positions_from_the_learned_potential_A": [[0.4, 2.21, 7.18], [0.62, 4.19, 7.39], [0.2, 0.24, 7.53], [2.32, 2.2, 7.72], [1.96, 3.92, 8.85], [2.76, 0.56, 8.98], [1.44, 5.42, 10.04], [3.19, 3.25, 10.27], [1.4, 1.06, 10.46], [2.84, 5.86, 11.51], [1.91, 2.64, 11.64], [2.41, 4.27, 12.69], [2.18, 0.0, 12.89], [0.48, 2.16, 13.08], [3.83, 3.8, 14.12], [0.94, 0.59, 14.29], [3.37, 5.37, 15.33], [1.22, 3.22, 15.52], [3.37, 1.06, 15.71], [0.94, 5.84, 16.76], [3.83, 2.63, 16.92], [0.48, 4.27, 17.97], [0.26, 0.0, 18.16], [2.41, 2.16, 18.35], [1.9, 3.8, 19.39], [2.86, 0.59, 19.56], [1.44, 5.37, 20.6], [3.15, 3.22, 20.79], [1.44, 1.06, 20.98], [2.86, 5.84, 22.03], [1.9, 2.63, 22.19], [2.41, 4.27, 23.24], [2.18, 0.0, 23.43], [0.48, 2.16, 23.62], [3.83, 3.79, 24.68], [0.92, 0.58, 24.81], [3.33, 5.37, 25.87], [1.26, 3.18, 26.04], [3.39, 1.04, 26.3], [0.88, 5.85, 27.32], [0.14, 2.49, 27.53], [0.53, 4.22, 28.61], [0.22, 12.61, 28.71], [2.8, 2.24, 29.17], [2.46, 4.23, 29.17], [2.32, 8.64, 7.18], [2.55, 10.62, 7.39], [2.12, 6.67, 7.53], [0.4, 8.63, 7.72], [0.04, 10.35, 8.85], [0.84, 6.99, 8.98], [3.37, 11.85, 10.04], [1.26, 9.68, 10.27], [3.32, 7.49, 10.46], [0.92, 12.29, 11.51], [3.83, 9.07, 11.64], [0.48, 10.7, 12.69], [0.26, 6.43, 12.89], [2.41, 8.59, 13.08], [1.9, 10.23, 14.12], [2.86, 7.02, 14.29], [1.44, 11.8, 15.33], [3.15, 9.65, 15.52], [1.44, 7.49, 15.71], [2.86, 12.27, 16.76], [1.9, 9.06, 16.92], [2.41, 10.7, 17.97], [2.18, 6.43, 18.16], [0.48, 8.59, 18.35], [3.83, 10.23, 19.39], [0.94, 7.02, 19.56], [3.37, 11.8, 20.6], [1.22, 9.65, 20.79], [3.37, 7.49, 20.98], [0.94, 12.27, 22.03], [3.83, 9.06, 22.19], [0.48, 10.7, 23.24], [0.26, 6.43, 23.43], [2.41, 8.59, 23.62], [1.9, 10.23, 24.67], [2.84, 7.0, 24.81], [1.37, 11.8, 25.85], [3.16, 9.61, 26.05], [1.43, 7.43, 26.25], [2.74, 12.32, 27.3], [1.9, 8.94, 27.44], [2.27, 10.66, 28.55], [2.17, 6.18, 28.76], [0.51, 8.64, 28.88], [0.35, 10.64, 29.08], [1.39, 5.06, 48.82], [3.31, 6.16, 47.75], [3.31, 3.99, 47.18], [3.31, 6.17, 45.49], [1.38, 7.22, 44.93], [1.38, 5.09, 43.86], [1.38, 7.26, 42.51], [1.38, 5.11, 41.46], [3.31, 6.16, 40.9], [1.38, 5.12, 39.18], [3.31, 6.17, 38.62], [3.31, 4.02, 37.57], [3.3, 6.2, 36.19], [1.4, 7.29, 35.13], [1.36, 5.13, 34.57], [1.42, 7.33, 32.89], [1.36, 5.17, 32.32], [3.36, 6.23, 31.29], [3.31, 8.27, 48.82], [1.38, 9.37, 47.75], [1.39, 7.2, 47.18], [1.38, 9.39, 45.49], [3.3, 10.44, 44.93], [3.31, 8.31, 43.86], [3.31, 10.47, 42.51], [3.31, 8.32, 41.46], [1.38, 9.38, 40.9], [3.31, 8.33, 39.18], [1.38, 9.38, 38.62], [1.38, 7.24, 37.57], [1.4, 9.43, 36.19], [3.33, 10.51, 35.14], [3.33, 8.33, 34.58], [3.34, 10.51, 32.92], [3.34, 8.36, 32.29], [1.48, 9.49, 31.33], [1.39, 11.49, 48.82], [3.31, 12.59, 47.75], [3.31, 10.42, 47.18], [3.31, 12.61, 45.49], [1.38, 0.79, 44.93], [1.38, 11.52, 43.86], [1.38, 0.83, 42.51], [1.38, 11.54, 41.46], [3.31, 12.59, 40.9], [1.38, 11.55, 39.18], [3.31, 12.6, 38.62], [3.31, 10.45, 37.57], [3.31, 12.65, 36.19], [1.37, 0.89, 35.1], [1.41, 11.57, 34.58], [1.35, 0.9, 32.85], [1.41, 11.59, 32.35], [3.27, 12.6, 31.33], [3.31, 1.84, 48.82], [1.38, 2.94, 47.75], [1.39, 0.77, 47.18], [1.38, 2.96, 45.49], [3.3, 4.01, 44.93], [3.31, 1.88, 43.86], [3.31, 4.04, 42.51], [3.31, 1.89, 41.46], [1.38, 2.95, 40.9], [3.31, 1.9, 39.18], [1.38, 2.95, 38.62], [1.38, 0.8, 37.57], [1.37, 3.0, 36.18], [3.29, 4.06, 35.11], [3.29, 1.91, 34.53], [3.27, 4.09, 32.87], [3.27, 1.92, 32.19], [1.3, 3.07, 31.29]], "relaxed_positions_A": [[0.4, 2.21, 7.18], [0.62, 4.19, 7.39], [0.2, 0.24, 7.53], [2.32, 2.2, 7.72], [1.96, 3.92, 8.85], [2.76, 0.56, 8.98], [1.44, 5.42, 10.04], [3.19, 3.25, 10.27], [1.4, 1.06, 10.46], [2.84, 5.86, 11.51], [1.91, 2.64, 11.64], [2.41, 4.27, 12.69], [2.18, 0.0, 12.89], [0.48, 2.16, 13.08], [3.83, 3.8, 14.12], [0.94, 0.59, 14.29], [3.37, 5.37, 15.33], [1.22, 3.22, 15.52], [3.37, 1.06, 15.71], [0.94, 5.84, 16.76], [3.83, 2.63, 16.92], [0.48, 4.27, 17.97], [0.26, 0.0, 18.16], [2.41, 2.16, 18.35], [1.9, 3.8, 19.39], [2.86, 0.59, 19.56], [1.44, 5.37, 20.6], [3.15, 3.22, 20.79], [1.44, 1.06, 20.98], [2.86, 5.84, 22.03], [1.9, 2.63, 22.19], [2.41, 4.27, 23.24], [2.18, 0.0, 23.43], [0.48, 2.16, 23.62], [3.82, 3.79, 24.67], [0.93, 0.57, 24.81], [3.32, 5.36, 25.86], [1.25, 3.18, 26.04], [3.4, 1.01, 26.28], [0.87, 5.83, 27.32], [0.11, 2.48, 27.5], [0.48, 4.2, 28.56], [0.2, 12.55, 28.75], [2.78, 2.21, 29.12], [2.43, 4.18, 29.13], [2.32, 8.64, 7.18], [2.55, 10.62, 7.39], [2.12, 6.67, 7.53], [0.4, 8.63, 7.72], [0.04, 10.35, 8.85], [0.84, 6.99, 8.98], [3.37, 11.85, 10.04], [1.26, 9.68, 10.27], [3.32, 7.49, 10.46], [0.92, 12.29, 11.51], [3.83, 9.07, 11.64], [0.48, 10.7, 12.69], [0.26, 6.43, 12.89], [2.41, 8.59, 13.08], [1.9, 10.23, 14.12], [2.86, 7.02, 14.29], [1.44, 11.8, 15.33], [3.15, 9.65, 15.52], [1.44, 7.49, 15.71], [2.86, 12.27, 16.76], [1.9, 9.06, 16.92], [2.41, 10.7, 17.97], [2.18, 6.43, 18.16], [0.48, 8.59, 18.35], [3.83, 10.23, 19.39], [0.94, 7.02, 19.56], [3.37, 11.8, 20.6], [1.22, 9.65, 20.79], [3.37, 7.49, 20.98], [0.94, 12.27, 22.03], [3.83, 9.06, 22.19], [0.48, 10.7, 23.24], [0.26, 6.43, 23.43], [2.41, 8.59, 23.62], [1.9, 10.22, 24.66], [2.85, 6.99, 24.81], [1.38, 11.8, 25.85], [3.15, 9.61, 26.05], [1.43, 7.41, 26.24], [2.75, 12.28, 27.3], [1.91, 8.91, 27.43], [2.28, 10.62, 28.53], [2.12, 6.13, 28.79], [0.56, 8.6, 28.89], [0.35, 10.58, 29.06], [1.38, 5.14, 48.84], [3.3, 6.24, 47.77], [3.3, 4.07, 47.2], [3.3, 6.25, 45.51], [1.38, 7.3, 44.95], [1.38, 5.17, 43.88], [1.38, 7.34, 42.53], [1.38, 5.19, 41.48], [3.3, 6.24, 40.92], [1.38, 5.2, 39.2], [3.3, 6.25, 38.64], [3.3, 4.1, 37.59], [3.29, 6.28, 36.23], [1.39, 7.37, 35.19], [1.36, 5.21, 34.61], [1.4, 7.42, 32.92], [1.35, 5.25, 32.38], [3.32, 6.29, 31.34], [3.3, 8.35, 48.84], [1.38, 9.45, 47.77], [1.38, 7.28, 47.2], [1.38, 9.47, 45.51], [3.3, 10.52, 44.95], [3.3, 8.39, 43.88], [3.3, 10.55, 42.53], [3.3, 8.41, 41.48], [1.38, 9.46, 40.92], [3.3, 8.41, 39.2], [1.38, 9.46, 38.64], [1.38, 7.32, 37.59], [1.39, 9.51, 36.23], [3.32, 10.58, 35.19], [3.31, 8.41, 34.62], [3.34, 10.58, 32.96], [3.32, 8.44, 32.35], [1.47, 9.61, 31.31], [1.38, 11.57, 48.84], [3.3, 12.67, 47.77], [3.3, 10.5, 47.2], [3.3, 12.69, 45.51], [1.38, 0.87, 44.95], [1.38, 11.6, 43.88], [1.38, 0.91, 42.53], [1.38, 11.62, 41.48], [3.3, 12.67, 40.92], [1.38, 11.63, 39.2], [3.3, 12.68, 38.64], [3.3, 10.53, 37.59], [3.31, 12.72, 36.23], [1.37, 0.96, 35.17], [1.4, 11.65, 34.63], [1.36, 1.0, 32.9], [1.4, 11.68, 32.41], [3.28, 12.68, 31.39], [3.3, 1.92, 48.84], [1.38, 3.02, 47.77], [1.38, 0.85, 47.2], [1.38, 3.04, 45.51], [3.3, 4.09, 44.95], [3.3, 1.96, 43.88], [3.3, 4.12, 42.53], [3.3, 1.97, 41.48], [1.38, 3.03, 40.92], [3.3, 1.98, 39.2], [1.38, 3.03, 38.64], [1.38, 0.88, 37.59], [1.37, 3.08, 36.22], [3.28, 4.14, 35.16], [3.29, 1.98, 34.59], [3.27, 4.16, 32.92], [3.28, 2.0, 32.29], [1.29, 3.18, 31.27]], "largest_force_eV_per_A": 0.07}, "notes_on_the_results": {"warnings": ["Alone, the slab of Au₂O₃ has states deep in its gap, as a face that isn't fully reconstructed does. Its bare levels, the dipole and the work may therefore be far from a real surface's, and so may the line-up where the crystals hardly bond."]}, "run_times": ["structure search with the learned potential PET-MAD and D3 (162 atoms): 244 s on 16 vCPUs (Intel Xeon).", "r²SCAN+rVV10 potentials and edges of a bulk crystal in our DFT code, 2 runs (6 to 10 atoms): 10 to 11 s each on 16 vCPUs (AMD EPYC).", "HSE06 band edges of a bulk crystal in our DFT code, 2 runs (6 to 10 atoms): 9 to 13 s each on 16 vCPUs (AMD EPYC).", "r²SCAN+rVV10 relaxation of a slab in our DFT code, 3 runs (72 to 162 atoms): 40 to 1,375 s each on 16 vCPUs (Intel Xeon).", "r²SCAN+rVV10 single point of a slab in our DFT code, 3 runs (72 to 162 atoms): 30 to 240 s each on 16 vCPUs (Intel Xeon)."]}